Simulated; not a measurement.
{"title": "Ordered monolayers of R–SH (R = biphenyl-4-yl) on bare rutile TiO₂(110)", "method": "Plane-wave PAW DFT in VASP 6.6.1, at 0 K with no vibrations. rev-vdW-DF2 relaxed the structures, and r²SCAN+rVV10, optB88-vdW and BEEF-vdW are single points on those. The three vdW-DFs use VASP's recommended PAW datasets at 500 eV, and r²SCAN+rVV10 harder ones at 600 eV. The single points have real-space projectors, a dipole correction and on a metal a finer mesh of k-points than the relaxations. Smearing is Gaussian, of 0.15 eV on a metal and otherwise 0.03, and energies are extrapolated to none. At each density, rigid molecules with extended chains were packed from random starts, the learned potential PET-MAD-S with D3 relaxed and varied the best of those, and DFT relaxed the lowest few. The free molecule is the lowest of up to four conformers, with its chain extended. A second search on the potential began from the lowest arrangements of the heads and their protons that it had found with ethyl tails.", "known_errors": "This kind of calculation missed our marks against measured monolayers, each of which was compared at its measured density, or else at the one with the lowest energy per molecule. For 33 layers the change of work function was off by 0.5 to 0.6 eV (69 to 87%, by the functional), mostly too negative, which is about as poor as guessing one value. Only 8 of those were measured from a clean face, and there rev-vdW-DF2 was off by 0.4 eV (56%). The tilts of 22 were off by 23° (109%), mostly too large. The thicknesses of 13 were off by 18%, and the densities of 18 by 19%, both mostly too small. The energies are unchecked. A second, harder search of 55 random layers found a packing over 0.1 eV lower for 3 of them, by up to 0.3 eV (16%). It moved their changes of work function, which depend strongly on the packing, by about 0.14 eV (12%) on average, and by up to 1.6 eV. Finer k-points moved 16 layers' energies by at most 0.02 eV (0.3% on average). The layer is a perfect crystal with at most three molecules in its cell, on a flat face. So small a cell can space the heads unevenly, which overstates a layer's crowding. A real layer has disordered chains, domains and pinholes, and may rebuild the face, as thiolates do on Cu, Ag and Au by binding adatoms. The search started from the stated form of the head, with acidic protons free to move, so another form may be lower. No barrier to forming the layer, or to its falling apart, was calculated. The energies leave out the entropy that a gas loses on binding, and any solvent, so they don't by themselves say which density forms. ", "face": {"name": "bare rutile TiO₂(110)", "made": "The slab was cut from the bulk crystal, with 3 trilayers, of which the lowest is held. Its back has split water, which stands in for the crystal below. It keeps the lattice constants of r²SCAN+rVV10, and was relaxed again in each layer's own cell.", "caveat": "Binding on this face swings with the number of layers. On the bare slab, split water is bound about 0.1 eV (8%) more strongly than the mean for six and seven layers, and NH₃ within 2% of it. The slab's highest filled level lies in its lower half, about 0.3 eV inside the upper half's gap."}, "molecule": {"formula": "C₁₂H₁₀S", "smiles": "Sc1ccc(cc1)c1ccccc1", "R": "biphenyl-4-yl"}, "equation": "R–SH → RS* + H*", "notation": "* marks what is on the face, and a negative energy is downhill from the clean face and the gas. The H* is on one of the face's anions. A tilt is from the face's normal, and the thickness runs from the clean face's highest atom to each molecule's highest, both other than H, and is averaged over the cell's molecules. The change of work function is that of the vacuum level over the face, against that under the slab. It leaves out band bending.", "layers": [{"molecules_per_nm²": 5.23, "area_per_molecule_Å²": 19.1, "molecules_in_the_cell": 2, "k_points": "3×3", "energy_of_the_equation_per_molecule_eV": {"rev-vdW-DF2": -1.03, "r²SCAN+rVV10": -1.16, "optB88-vdW": -1.37, "BEEF-vdW": -0.41}, "energy_per_area_in_rev-vdW-DF2_eV_per_nm²": -5.4, "change_of_work_function_eV": {"rev-vdW-DF2": -0.88, "r²SCAN+rVV10": -0.71, "optB88-vdW": -0.89, "BEEF-vdW": -0.79}, "tilt_of_each_tail_degrees": [13, 13], "thickness_Å": 10.5, "each_molecule's_bonds_to_the_face_Å": ["none", "S–Ti 2.49"], "packings_relaxed_with_the_potential": 356, "DFT's_other_packings_above_it_eV_per_molecule": [0.01, 0.05, 0.16], "doubts": ["Some of these results are doubtful; see the notes after them."], "notes_on_the_results": {"doubts": ["Not every molecule has a bond to the face, going by distances.", "Protons moved as it relaxed. In each cell the molecules have given 1 to the face, where by the equation they give 2. The values are of the relaxed structure.", "The layer closes the slab's gap, so electrons pass between the molecules and the slab. These functionals' gaps are too small, so the change of work function may be far off: for a thiol on SnO₂ that transfer made about 1 eV (40%) of it."]}}, {"molecules_per_nm²": 3.49, "area_per_molecule_Å²": 28.7, "molecules_in_the_cell": 2, "k_points": "2×3", "energy_of_the_equation_per_molecule_eV": {"rev-vdW-DF2": -1.3, "r²SCAN+rVV10": -1.44, "optB88-vdW": -1.62, "BEEF-vdW": -0.7}, "energy_per_area_in_rev-vdW-DF2_eV_per_nm²": -4.5, "change_of_work_function_eV": {"rev-vdW-DF2": -0.83, "r²SCAN+rVV10": -0.76, "optB88-vdW": -0.84, "BEEF-vdW": -0.74}, "tilt_of_each_tail_degrees": [41, 44], "thickness_Å": 7.6, "each_molecule's_bonds_to_the_face_Å": ["S–Ti 2.39", "S–Ti 2.48"], "packings_relaxed_with_the_potential": 381, "DFT's_other_packings_above_it_eV_per_molecule": [0.0, 0.15]}, {"molecules_per_nm²": 2.61, "area_per_molecule_Å²": 38.3, "molecules_in_the_cell": 1, "k_points": "3×3", "energy_of_the_equation_per_molecule_eV": {"rev-vdW-DF2": -1.44, "r²SCAN+rVV10": -1.62, "optB88-vdW": -1.76, "BEEF-vdW": -0.94}, "energy_per_area_in_rev-vdW-DF2_eV_per_nm²": -3.8, "change_of_work_function_eV": {"rev-vdW-DF2": -0.57, "r²SCAN+rVV10": -0.51, "optB88-vdW": -0.58, "BEEF-vdW": -0.5}, "tilt_of_each_tail_degrees": [54], "thickness_Å": 6.3, "each_molecule's_bonds_to_the_face_Å": ["S–Ti 2.42"], "packings_relaxed_with_the_potential": 187, "DFT's_other_packings_above_it_eV_per_molecule": [0.03, 0.06]}], "between_the_densities": {"molecules_per_nm²_with_the_lowest_energy_per_molecule": {"rev-vdW-DF2": 2.61, "r²SCAN+rVV10": 2.61, "optB88-vdW": 2.61, "BEEF-vdW": 2.61}, "one_density_is_within_0.05_eV_of_the_lowest_in_every_method": true, "energy_of_each_added_molecule_eV": {"from 2.61 to 3.49 per nm²": {"rev-vdW-DF2": -0.9, "r²SCAN+rVV10": -0.9, "optB88-vdW": -1.2, "BEEF-vdW": 0.0}, "from 3.49 to 5.23 per nm²": {"rev-vdW-DF2": -0.5, "r²SCAN+rVV10": -0.6, "optB88-vdW": -0.9, "BEEF-vdW": 0.2}}, "note": "An added molecule's energy is a small difference between two layers, which magnifies their errors several times."}, "structure_of_one_layer": {"molecules_per_nm²": 3.49, "cell_Å": [[7.142, 5.23, 0.0], [-3.83, 5.23, 0.0], [0.0, 0.0, 42.0]], "atoms_Å": ["O 3.42 10.30 1.39 held", "H -3.14 5.73 1.00 held", "O -1.92 2.62 2.00 held", "H 4.75 8.48 1.43 held", "Ti 0.00 0.00 3.27 held", "Ti -0.72 3.49 3.27 held", "O 0.44 1.90 3.27 held", "O -1.89 5.08 3.27 held", "O -1.92 2.62 4.54 held", "O -3.81 5.22 5.30", "Ti -1.91 2.62 6.60", "Ti -2.58 6.14 6.46", "O -1.46 4.51 6.55", "O 0.03 2.46 6.55", "O -3.79 5.21 7.82", "O -1.92 2.64 8.54", "Ti -3.83 5.21 9.59", "Ti -0.75 3.42 9.94", "O 0.40 1.86 9.85", "O -1.91 5.08 9.99", "O -1.89 2.59 11.10", "O -1.35 6.81 1.39 held", "H -0.76 7.48 1.00 held", "O 0.47 4.36 2.00 held", "H -0.01 5.00 1.43 held", "Ti 2.38 1.74 3.27 held", "Ti 1.66 5.23 3.27 held", "O 2.82 3.64 3.27 held", "O 0.49 6.82 3.27 held", "O 0.47 4.36 4.54 held", "O -1.41 6.98 5.31", "Ti 0.48 4.35 6.59", "Ti -0.23 7.84 6.71", "O 0.92 6.25 6.57", "O 2.42 4.20 6.55", "O -1.46 6.97 7.88", "O 0.48 4.36 8.56", "Ti -1.45 6.92 9.93", "Ti 1.66 5.24 9.78", "O 2.88 3.64 10.01", "O 0.51 6.80 9.91", "O 0.51 4.32 11.16", "O 1.03 8.56 1.39 held", "H 1.62 9.22 1.00 held", "O 2.85 6.10 2.00 held", "H 2.37 6.74 1.43 held", "Ti 4.76 3.49 3.27 held", "Ti 4.04 6.97 3.27 held", "O 5.20 5.38 3.27 held", "O 2.87 8.56 3.27 held", "O 2.85 6.10 4.54 held", "O 0.93 8.70 5.31", "Ti 2.87 6.08 6.59", "Ti 2.10 9.55 6.48", "O 3.30 7.98 6.56", "O 4.81 5.95 6.55", "O 0.96 8.72 7.89", "O 2.88 6.05 8.55", "Ti 0.94 8.72 9.99", "Ti 4.11 7.00 9.93", "O 5.24 5.39 9.88", "O 2.91 8.57 9.87", "O 2.83 6.13 11.16", "S 2.15 2.06 12.28", "C 1.27 0.89 13.25", "C 1.84 -0.34 13.59", "C 1.29 -1.12 14.60", "C 0.15 -0.70 15.31", "C -0.45 0.51 14.91", "C 0.09 1.29 13.90", "C -0.40 -1.48 16.44", "C -1.17 -0.87 17.44", "C -1.69 -1.61 18.50", "C -1.42 -2.98 18.60", "C -0.64 -3.60 17.63", "C -0.14 -2.86 16.56", "H 2.76 -0.66 13.08", "H 1.78 -2.05 14.88", "H -1.37 0.85 15.40", "H -0.39 2.24 13.62", "H -1.36 0.20 17.40", "H -2.29 -1.11 19.26", "H -1.83 -3.56 19.44", "H -0.44 -4.68 17.69", "H 0.43 -3.38 15.78", "S 5.58 3.48 12.33", "C 4.46 3.43 13.69", "C 3.64 4.52 14.03", "C 2.73 4.39 15.08", "C 2.62 3.21 15.83", "C 3.50 2.16 15.52", "C 4.40 2.26 14.47", "C 1.58 3.05 16.87", "C 1.77 2.23 17.99", "C 0.77 2.06 18.94", "C -0.46 2.72 18.80", "C -0.66 3.55 17.69", "C 0.34 3.71 16.74", "H 3.70 5.44 13.45", "H 2.10 5.24 15.34", "H 3.44 1.22 16.08", "H 5.02 1.41 14.19", "H 2.73 1.72 18.12", "H 0.94 1.41 19.80", "H -1.25 2.59 19.54", "H -1.62 4.06 17.56", "H 0.15 4.31 15.85", "H 2.40 6.83 11.77", "H 1.01 3.66 11.76"]}, "run_times": ["rev-vdW-DF2 relaxation of a molecule in VASP, with the learned potential PET-MAD-S choosing the steps (23 atoms): 359 s on 32 vCPUs (AMD EPYC).", "single points of a molecule in VASP, in rev-vdW-DF2, optB88-vdW, BEEF-vdW (23 atoms): 350 s on 32 vCPUs (AMD EPYC).", "single points of a molecule in VASP, in r²SCAN+rVV10 (23 atoms): 216 s on 32 vCPUs (Intel Xeon).", "search over packings with the learned potential PET-MAD-S and D3, 12 runs (60 to 109 atoms): 437 to 938 s each on 32 vCPUs (AMD EPYC, Intel Xeon).", "rev-vdW-DF2 relaxation in VASP, with the learned potential PET-MAD-S choosing the steps, 13 runs (63 to 109 atoms): 718 to 2,545 s each on 32 vCPUs (AMD EPYC, Intel Xeon).", "rev-vdW-DF2 relaxation in VASP, with the learned potential PET-MAD-S choosing the steps, 4 runs (42 atoms): 548 to 993 s each on 16 vCPUs (AMD EPYC).", "single points in VASP, in rev-vdW-DF2, optB88-vdW, BEEF-vdW, 4 runs (63 to 109 atoms): 526 to 720 s each on 32 vCPUs (AMD EPYC, Intel Xeon).", "single points in VASP, in r²SCAN+rVV10, 6 runs (42 to 109 atoms): 819 to 2,686 s each on 32 vCPUs (AMD EPYC, Intel Xeon).", "single points in VASP, in rev-vdW-DF2, with spin, 3 runs (65 to 109 atoms): 297 to 548 s each on 32 vCPUs (AMD EPYC, Intel Xeon).", "single points in VASP, in rev-vdW-DF2, optB88-vdW, BEEF-vdW, 2 runs (42 atoms): 623 to 627 s each on 16 vCPUs (AMD EPYC).", "search over packings with the learned potential PET-MAD-S and D3, 6 runs (51 to 65 atoms): 196 to 481 s each on 16 vCPUs (AMD EPYC, Intel Xeon)."]}